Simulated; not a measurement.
{"formula": "YPdGa4", "space_group": "Cmcm", "property": "orbital make-up of the electronic states", "method": {"name": "r²SCAN, with Löwdin's projections of the states", "program": "our DFT code", "known_error": "In our tests on 61 crystals, our DFT code and VASP agreed within 0.05 eV on a centre and 1 point on a share nine times in ten, but another choice of orbitals often changes a share by 10 to 60% of itself, and typically moves a centre by 0.1 eV, or by 0.3 for an early metal's d and 0.7 for a metal's p."}, "notes": ["Our DFT code projects the states on free atoms' orbitals, made orthogonal by Löwdin's method, and our own script averages over energy, so counts and shares are approximate.", "A shell's centre is the mean energy of the middle 80% of its filled states, over all its element's atoms, and its marks are the means around their 10% and 90% points. Its count includes its share of the bonds, so a formally empty shell has one too.", "Energies are from the Fermi level, and states are counted down to −12 eV, or −17 for Y 4d, Ga 4s and Ga 4p. A shell may have gaps between its marks, so its centre is a mean and needn't be a level. Weight in a distant band can pull a mark far out, and the centre too.", "Densities of states are of both spins, and are converged to about 5%, except beside narrow peaks and in dips. Those at the Fermi level are averaged over about 0.1 eV, so beside a steep edge they take in its tail.", "The rest of the states lies in shells that aren't named, such as most elements' outer s, or in no orbital, as between the atoms. Most metals' empty p shells aren't projected on, so their neighbours' counts and shares take in part of that weight.", "The d shell of Y is wide enough to take in part of the neighbours' states, so its weight in the filled states and at the Fermi level can be too high."], "values": {"filled_shells": {"Y 4d": {"electrons_per_atom": 2.2, "centre_eV": -2.8, "lower_mark_eV": -7.2, "upper_mark_eV": -0.5}, "Pd 4d": {"electrons_per_atom": 9.2, "centre_eV": -4.19, "lower_mark_eV": -5.8, "upper_mark_eV": -2.5}, "Ga 4s": {"electrons_per_atom": 1.1, "centre_eV": -6.59, "lower_mark_eV": -9.9, "upper_mark_eV": -2.1}, "Ga 4p": {"electrons_per_atom": 2.1, "centre_eV": -3.65, "lower_mark_eV": -8.3, "upper_mark_eV": -0.9}}, "states_at_the_fermi_level_per_eV_per_atom": 0.26, "mean_states_per_eV_per_atom_in_ranges_from_the_fermi_level": {"−1.5 to 0 eV": 0.35, "−0.3 to 0 eV": 0.29, "0 to 0.3 eV": 0.23, "0 to 1.5 eV": 0.34}, "shares_at_the_fermi_level_percent": {"Ga 4p": 49, "Y 4d": 26, "Ga 4s": 11, "Pd 4d": 9, "the rest": 4}, "states_at_the_fermi_level_per_eV_per_atom_of_its_element": {"Y 4d": 0.41, "Pd 4d": 0.14, "Ga 4s": 0.044, "Ga 4p": 0.19}}, "structure": {"cell": {"a": 4.219, "b": 15.387, "c": 6.659}, "sites": [["Y", "4c", 0, 0.3789, 0.25], ["Pd", "4c", 0, 0.7229, 0.25], ["Ga", "4a", 0, 0, 0], ["Ga", "4c", 0, 0.5636, 0.25], ["Ga", "8f", 0, 0.1767, 0.0515]], "relaxed_in": "r²SCAN", "starting_structure": "a guess, made by putting other elements into another crystal's structure, and relaxing or resizing it with learned potentials"}, "ground_state": {"method": "r²SCAN", "program": "our DFT code", "energy_above_hull_meV_per_atom": 26, "magnetic_order": "none"}, "notes_on_the_results": {"notes": ["Within 1.5 eV of the Fermi level the density of states, per eV and atom and averaged over about 0.1 eV, is highest (0.50) at the lower end of that range. Within 1.5 eV of the Fermi level it is lowest (0.23) at +0.15 eV."]}, "run_times": {"this_property": ["Our DFT code, r²SCAN single point with density of states (12 atoms, 486 k-points, 2,560-point k-mesh for the density of states): 51 s on 16 vCPUs (AMD EPYC)."]}}